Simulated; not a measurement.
{"material": "P4mm PbTiO₃(100) on Fm-3m CaF₂(110)", "family": "junctions of semiconductors and insulators", "design": {"substrate": "CaF2", "film": "PbTiO3", "fit": 1}, "method": "One abrupt interface between two stoichiometric slabs in vacuum, at 0 K, with the film strained to the substrate. Indices are on the axes of each space group's standard setting. Each crystal was relaxed beforehand in r²SCAN+rVV10 in VASP. The learned potential PET-MAD ranked its faces and endings, and with D3 chose the arrangement, and but for magnetic metals and some other magnets set the film's thinning and inner displacements and each slab's far face, which DFT holds as they are. r²SCAN+rVV10 in our DFT code (PAW, 480 eV, dipole correction) relaxed up to 6 Å on each side of the interface, and the same atoms of each slab alone, for up to three pairs of endings. The values are those of the pair with the highest work of separation less the cost of its two cuts, which is the potential's less what the bare slabs gain in DFT. Band edges are those of the unstrained bulk crystals in HSE06, plus any spin–orbit shift from r²SCAN in VASP, lined up by the atoms' potentials in each slab's middle, and followed to the interface along any field there.", "check_against_measurements": {"summary": "The valence offsets were compared with published measurements on 103 pairs, whatever face was measured, and the conduction offsets on 40, many of them derived from measured gaps. They were 0.91 and 0.93 eV off (root mean square). Half of the valence offsets were within 0.38 eV, but 19 missed by over 1 eV, and the worst by 3.9 eV. Sorted afterwards, those with a face that is said to be made neutral by a partly filled plane, or with a warning of a field, did no better than predicting no change, and those with a gap of over 6 eV were about 1.2 eV off. The work and the dipole are unchecked. About a fifth of the library was added after this comparison: most of its magnets, ordered alloys and semimetals, every crystal of over 24 atoms, and those with Pr, Nd or a noble gas.", "properties": {"valence offset": {"bar": "missed, with a mean error in a change of 0.92 eV, against a bar of 0.35 and 1.76 for predicting no change", "least_change_taken_as_resolved": "0.95 eV"}, "conduction offset": {"bar": "missed, with a mean error in a change of 0.70 eV, against a bar of 0.35 and 1.42 for predicting no change", "least_change_taken_as_resolved": "0.95 eV"}}}, "known_limit": "Our DFT code often warns that a k-mesh, which is shifted off Γ, lacks the crystal's symmetry. For 107 bulk crystals with that warning, the HSE06 gaps were within 0.1 eV of VASP's. Its effect on the slabs is untested.", "warnings": ["Nothing tests how far the two crystals would react in time, or whether this interface could be grown. Other faces, endings or oxygen contents can give very different values."], "substrate": {"formula": "CaF2", "space_group": "Fm-3m", "lattice_lengths_A": [5.427, 5.427, 5.427], "face": "(110)", "cells_in_the_ending": 1, "outer_planes_before_relaxing": "CaF₂, CaF₂ at 1.9 Å", "on_the_relaxed_bare_face": "each element's outermost atom lies at a depth of 0.0 Å for F and 0.2 Å for Ca", "hse06_gap_eV": 9.49, "r2scan_rvv10_gap_without_spin_orbit_coupling_eV": 7.94, "spin_orbit_coupling_included": false, "bare_ionisation_energy_eV": 8.78, "bare_electron_affinity_eV": -0.71}, "film": {"formula": "PbTiO3", "space_group": "P4mm", "lattice_lengths_A": [3.895, 3.895, 4.133], "face": "(100)", "cells_in_the_ending": 1, "outer_planes_before_relaxing": "TiO₂, PbO at 1.9 Å", "on_the_relaxed_bare_face": "each element's outermost atom lies at a depth of 0.0 Å for O, 0.2 Å for Ti and 1.8 Å for Pb", "note": "The lattice lengths are the unstrained crystal's, and the bare levels the strained film's.", "hse06_gap_eV": 2.86, "r2scan_rvv10_gap_without_spin_orbit_coupling_eV": 2.0, "spin_orbit_coupling_included": true, "bare_ionisation_energy_eV": 6.22, "bare_electron_affinity_eV": 3.36}, "fit": "4 cells of PbTiO₃(100) on 3 of CaF₂(110), with [010] along [1-10], in 62.5 Å² and 190 atoms; the film is strained by −1.5% and −1.5% in the plane and +1.6% along its normal", "values": {"valence_offset_eV": 3.65, "conduction_offset_eV": -2.98, "work_of_separation_J_per_m2": 1.33, "shortest_distance_across_A": 2.09, "interface_dipole_eV": 1.09, "alignment": "straddling (type I), with the lower conduction edge in PbTiO₃ and the higher valence edge in PbTiO₃"}, "standard_errors": {}, "definitions": {"valence_offset_eV": "The film's valence edge less the substrate's.", "conduction_offset_eV": "The film's conduction edge less the substrate's.", "work_of_separation_J_per_m2": "The energy to part the interface into two relaxed slabs, with the film still strained.", "shortest_distance_across_A": "The shortest distance between an atom of the substrate and one of the film.", "interface_dipole_eV": "How far joining raises the film's levels against the substrate's, from where a common vacuum level puts them."}, "search": ["the learned potential PET-MAD, with D3's dispersion, relaxed 32 placings of 2 pairs of endings, and has a work of separation of 1.44 J/m² for this one", "CaF₂ ends, before relaxing and in one cell of its face, in CaF₂, CaF₂ at 1.9 Å", "PbTiO₃ ends, before relaxing and in one cell of its face, in TiO₂, PbO at 1.9 Å"], "other_endings": ["in the same DFT with PbTiO₃ ending in PbO, TiO₂ at 1.9 Å, which ranks 0.61 J/m² behind: valence offset +3.96 eV, conduction offset −2.67 eV, dipole +0.23 eV and work of separation 0.74 J/m², with a bare ionisation energy of 5.05 eV for PbTiO₃ and O–Ca nearest across (its joined cell's furthest atom, of Pb, moved 0.39 Å)"], "bonding": "shortest distance across 2.09 Å (Ti–F, the film's atom first); contacts within 1.17 times their covalent radii and 0.7 Å of both atoms' shortest: Ti–F 6.4 per nm² at 2.09–2.18 Å, O–Ca 9.6 per nm² at 2.36–2.81 Å", "structure": {"cell_A": [[3.837, 0.0, 0.0], [0.0, 16.281, 0.0], [0.0, 0.0, 50.4]], "symbols": "Ca F F Ca F F Ca F F Ca F F Ca F F Ca F F Ca F F Ca F F Ca F F Ca F F Ca F F Ca F F Ca F F Ca F F Ca F F Ca F F Ca F F Ca F F Ca F F Ca F F Ca F F Ca F F Ca F F Ca F F Ca F F Ca F F Ca F F Ca F F Ca F F Ca F F Pb O Ti O O Pb O Ti O O Pb O Ti O O Pb O Ti O O Pb O Ti O O Pb O Ti O O Pb O Ti O O Pb O Ti O O Pb O Ti O O Pb O Ti O O Pb O Ti O O Pb O Ti O O Pb O Ti O O Pb O Ti O O Pb O Ti O O Pb O Ti O O Pb O Ti O O Pb O Ti O O Pb O Ti O O Pb O Ti O O", "substrate_atoms": 90, "positions_from_the_learned_potential_A": [[1.92, 2.71, 6.81], [0.0, 4.0, 6.63], [0.0, 1.43, 6.62], [0.0, 16.28, 8.48], [1.92, 1.35, 8.58], [1.92, 4.08, 8.58], [1.92, 2.71, 10.5], [0.0, 4.07, 10.46], [0.0, 1.35, 10.46], [0.0, 0.0, 12.39], [1.92, 1.36, 12.39], [1.92, 4.07, 12.39], [1.92, 2.71, 14.31], [0.0, 4.07, 14.31], [0.0, 1.36, 14.31], [0.0, 0.0, 16.23], [1.92, 1.36, 16.23], [1.92, 4.07, 16.23], [1.92, 2.71, 18.15], [0.0, 4.07, 18.15], [0.0, 1.36, 18.15], [3.84, 16.27, 20.06], [1.92, 1.33, 20.08], [1.92, 4.08, 20.03], [1.92, 2.65, 21.92], [3.84, 3.97, 21.82], [3.84, 1.3, 22.13], [3.84, 16.25, 24.11], [1.92, 1.41, 24.13], [1.92, 4.07, 23.61], [1.92, 8.14, 6.81], [0.0, 9.43, 6.63], [0.0, 6.85, 6.62], [0.0, 5.43, 8.48], [1.92, 6.78, 8.58], [1.92, 9.5, 8.58], [1.92, 8.14, 10.5], [0.0, 9.5, 10.46], [0.0, 6.78, 10.46], [0.0, 5.43, 12.39], [1.92, 6.78, 12.39], [1.92, 9.5, 12.39], [1.92, 8.14, 14.31], [0.0, 9.5, 14.31], [0.0, 6.78, 14.31], [0.0, 5.43, 16.23], [1.92, 6.78, 16.23], [1.92, 9.5, 16.23], [1.92, 8.14, 18.15], [0.0, 9.5, 18.15], [0.0, 6.78, 18.15], [3.84, 5.43, 20.03], [1.92, 6.81, 20.17], [1.92, 9.48, 20.18], [1.92, 8.17, 22.11], [3.84, 9.52, 22.17], [3.84, 6.79, 22.12], [3.84, 5.19, 23.73], [1.92, 6.55, 24.16], [1.92, 9.72, 24.22], [1.92, 13.57, 6.81], [0.0, 14.85, 6.63], [0.0, 12.28, 6.62], [0.0, 10.85, 8.48], [1.92, 12.2, 8.58], [1.92, 14.93, 8.58], [1.92, 13.57, 10.5], [0.0, 14.92, 10.46], [0.0, 12.21, 10.46], [0.0, 10.85, 12.39], [1.92, 12.21, 12.39], [1.92, 14.92, 12.39], [1.92, 13.57, 14.31], [0.0, 14.92, 14.31], [0.0, 12.21, 14.31], [0.0, 10.85, 16.23], [1.92, 12.21, 16.23], [1.92, 14.92, 16.23], [1.92, 13.57, 18.15], [0.0, 14.92, 18.15], [0.0, 12.21, 18.15], [3.84, 10.86, 20.05], [1.92, 12.2, 20.03], [1.92, 14.95, 20.06], [1.92, 13.62, 21.92], [3.84, 14.98, 22.08], [0.0, 12.28, 21.86], [0.0, 11.13, 23.84], [1.92, 12.24, 23.63], [1.92, 14.84, 24.01], [0.01, 8.49, 43.78], [1.91, 5.82, 43.78], [1.92, 6.15, 41.91], [1.91, 7.93, 41.9], [3.83, 5.8, 41.88], [0.0, 8.33, 39.87], [1.91, 5.84, 39.89], [1.92, 6.15, 37.93], [1.92, 7.91, 37.93], [3.84, 5.82, 37.93], [3.83, 8.33, 35.96], [1.92, 5.84, 35.96], [1.92, 6.15, 33.98], [1.92, 7.91, 33.98], [3.84, 5.82, 33.98], [3.83, 8.33, 32.0], [1.92, 5.84, 32.0], [1.92, 6.1, 30.04], [1.92, 7.9, 30.04], [3.83, 5.84, 30.05], [0.0, 8.27, 28.18], [1.91, 5.87, 28.06], [1.91, 6.3, 26.21], [1.91, 8.01, 26.41], [3.83, 5.89, 26.01], [0.01, 4.42, 43.78], [1.91, 1.75, 43.78], [1.92, 2.08, 41.91], [1.91, 3.86, 41.9], [3.83, 1.72, 41.88], [0.0, 4.26, 39.87], [1.91, 1.77, 39.89], [1.92, 2.08, 37.93], [1.92, 3.84, 37.93], [3.84, 1.75, 37.93], [3.83, 4.26, 35.96], [1.92, 1.77, 35.96], [1.92, 2.08, 33.98], [1.92, 3.84, 33.98], [3.84, 1.75, 33.98], [3.83, 4.26, 32.0], [1.92, 1.77, 32.0], [1.92, 2.07, 30.02], [1.92, 3.85, 30.04], [3.84, 1.76, 30.04], [3.84, 4.18, 27.9], [1.91, 1.8, 28.05], [1.91, 2.06, 26.12], [1.92, 3.81, 26.21], [3.83, 1.71, 26.0], [0.01, 0.35, 43.78], [1.91, 13.96, 43.78], [1.92, 14.29, 41.91], [1.91, 16.07, 41.9], [3.83, 13.94, 41.88], [0.0, 0.19, 39.87], [1.91, 13.98, 39.89], [1.92, 14.29, 37.93], [1.92, 16.05, 37.93], [3.84, 13.96, 37.93], [3.83, 0.19, 35.96], [1.92, 13.98, 35.96], [1.92, 14.29, 33.98], [1.92, 16.05, 33.98], [3.84, 13.96, 33.98], [3.83, 0.19, 32.0], [1.92, 13.98, 32.0], [1.91, 14.27, 30.01], [1.92, 16.05, 30.02], [3.84, 13.98, 30.03], [3.84, 0.12, 28.01], [1.91, 14.0, 28.0], [1.92, 14.26, 26.08], [1.92, 16.03, 26.23], [3.83, 14.02, 25.88], [0.01, 12.56, 43.78], [1.91, 9.89, 43.78], [1.92, 10.22, 41.91], [1.91, 12.0, 41.9], [3.83, 9.87, 41.88], [0.0, 12.4, 39.87], [1.91, 9.91, 39.89], [1.92, 10.22, 37.93], [1.92, 11.98, 37.93], [3.84, 9.89, 37.93], [3.83, 12.41, 35.96], [1.92, 9.91, 35.96], [1.92, 10.22, 33.98], [1.92, 11.98, 33.98], [3.84, 9.89, 33.98], [3.83, 12.41, 32.0], [1.92, 9.91, 32.0], [1.92, 10.27, 30.07], [1.91, 12.02, 30.07], [3.83, 9.92, 30.09], [0.0, 12.33, 27.9], [1.91, 9.98, 28.15], [1.92, 10.13, 26.25], [1.91, 11.93, 26.21], [3.83, 10.01, 26.1]], "relaxed_positions_A": [[1.92, 2.71, 6.81], [0.0, 4.0, 6.63], [0.0, 1.43, 6.62], [0.0, 16.28, 8.48], [1.92, 1.35, 8.58], [1.92, 4.08, 8.58], [1.92, 2.71, 10.5], [0.0, 4.07, 10.46], [0.0, 1.35, 10.46], [0.0, 0.0, 12.39], [1.92, 1.36, 12.39], [1.92, 4.07, 12.39], [1.92, 2.71, 14.31], [0.0, 4.07, 14.31], [0.0, 1.36, 14.31], [0.0, 0.0, 16.23], [1.92, 1.36, 16.23], [1.92, 4.07, 16.23], [1.92, 2.71, 18.15], [0.0, 4.07, 18.15], [0.0, 1.36, 18.15], [3.84, 16.27, 20.08], [1.92, 1.33, 20.05], [1.92, 4.08, 20.01], [1.92, 2.63, 21.93], [3.84, 3.96, 21.79], [3.84, 1.29, 22.09], [3.84, 16.24, 24.13], [1.92, 1.41, 24.08], [1.92, 4.08, 23.56], [1.92, 8.14, 6.81], [0.0, 9.43, 6.63], [0.0, 6.85, 6.62], [0.0, 5.43, 8.48], [1.92, 6.78, 8.58], [1.92, 9.5, 8.58], [1.92, 8.14, 10.5], [0.0, 9.5, 10.46], [0.0, 6.78, 10.46], [0.0, 5.43, 12.39], [1.92, 6.78, 12.39], [1.92, 9.5, 12.39], [1.92, 8.14, 14.31], [0.0, 9.5, 14.31], [0.0, 6.78, 14.31], [0.0, 5.43, 16.23], [1.92, 6.78, 16.23], [1.92, 9.5, 16.23], [1.92, 8.14, 18.15], [0.0, 9.5, 18.15], [0.0, 6.78, 18.15], [3.84, 5.43, 20.05], [1.92, 6.81, 20.15], [1.92, 9.47, 20.16], [1.92, 8.18, 22.15], [3.84, 9.54, 22.14], [3.84, 6.79, 22.09], [3.84, 5.19, 23.72], [1.92, 6.56, 24.12], [1.92, 9.71, 24.17], [1.92, 13.57, 6.81], [0.0, 14.85, 6.63], [0.0, 12.28, 6.62], [0.0, 10.85, 8.48], [1.92, 12.2, 8.58], [1.92, 14.93, 8.58], [1.92, 13.57, 10.5], [0.0, 14.92, 10.46], [0.0, 12.21, 10.46], [0.0, 10.85, 12.39], [1.92, 12.21, 12.39], [1.92, 14.92, 12.39], [1.92, 13.57, 14.31], [0.0, 14.92, 14.31], [0.0, 12.21, 14.31], [0.0, 10.85, 16.23], [1.92, 12.21, 16.23], [1.92, 14.92, 16.23], [1.92, 13.57, 18.15], [0.0, 14.92, 18.15], [0.0, 12.21, 18.15], [3.84, 10.85, 20.07], [1.92, 12.19, 20.01], [1.92, 14.95, 20.03], [1.92, 13.63, 21.91], [3.84, 14.98, 22.03], [0.0, 12.3, 21.83], [0.0, 11.14, 23.86], [1.92, 12.23, 23.58], [1.92, 14.84, 23.95], [0.01, 8.49, 43.76], [1.92, 5.83, 43.76], [1.92, 6.15, 41.89], [1.91, 7.93, 41.88], [3.83, 5.8, 41.86], [0.0, 8.33, 39.85], [1.92, 5.84, 39.86], [1.92, 6.15, 37.91], [1.92, 7.91, 37.91], [3.84, 5.82, 37.91], [3.83, 8.34, 35.93], [1.92, 5.84, 35.93], [1.92, 6.15, 33.95], [1.92, 7.91, 33.95], [3.84, 5.82, 33.95], [3.83, 8.34, 31.98], [1.92, 5.84, 31.97], [1.92, 6.11, 30.02], [1.92, 7.9, 30.01], [3.84, 5.84, 30.0], [-0.0, 8.27, 28.16], [1.92, 5.87, 28.03], [1.92, 6.28, 26.19], [1.92, 8.01, 26.37], [3.84, 5.89, 25.98], [0.01, 4.42, 43.76], [1.92, 1.76, 43.76], [1.92, 2.08, 41.89], [1.91, 3.86, 41.88], [3.83, 1.73, 41.86], [0.0, 4.26, 39.85], [1.92, 1.77, 39.86], [1.92, 2.08, 37.91], [1.92, 3.84, 37.91], [3.84, 1.75, 37.91], [3.83, 4.27, 35.93], [1.92, 1.77, 35.93], [1.92, 2.08, 33.95], [1.92, 3.84, 33.95], [3.84, 1.75, 33.95], [3.83, 4.27, 31.98], [1.92, 1.77, 31.97], [1.92, 2.08, 30.0], [1.92, 3.85, 30.01], [3.84, 1.76, 30.0], [3.84, 4.17, 27.88], [1.92, 1.8, 28.01], [1.92, 2.05, 26.09], [1.92, 3.81, 26.16], [3.84, 1.71, 25.95], [0.01, 0.35, 43.76], [1.92, 13.97, 43.76], [1.92, 14.29, 41.89], [1.91, 16.07, 41.88], [3.83, 13.94, 41.86], [0.0, 0.19, 39.85], [1.92, 13.98, 39.86], [1.92, 14.29, 37.91], [1.92, 16.05, 37.91], [3.84, 13.96, 37.91], [3.83, 0.2, 35.93], [1.92, 13.98, 35.93], [1.92, 14.29, 33.95], [1.92, 16.05, 33.95], [3.84, 13.96, 33.95], [3.83, 0.2, 31.98], [1.92, 13.98, 31.97], [1.92, 14.26, 29.99], [1.92, 16.05, 29.98], [3.84, 13.99, 29.98], [3.84, 0.11, 28.0], [1.92, 14.0, 27.96], [1.92, 14.25, 26.05], [1.92, 16.03, 26.17], [3.84, 14.01, 25.82], [0.01, 12.56, 43.76], [1.92, 9.9, 43.76], [1.92, 10.22, 41.89], [1.91, 12.0, 41.88], [3.83, 9.87, 41.86], [0.0, 12.4, 39.85], [1.92, 9.91, 39.86], [1.92, 10.22, 37.91], [1.92, 11.98, 37.91], [3.84, 9.89, 37.91], [3.83, 12.41, 35.93], [1.92, 9.91, 35.93], [1.92, 10.22, 33.95], [1.92, 11.98, 33.95], [3.84, 9.89, 33.95], [3.83, 12.41, 31.98], [1.92, 9.91, 31.97], [1.92, 10.27, 30.05], [1.92, 12.03, 30.03], [3.84, 9.93, 30.05], [0.0, 12.32, 27.87], [1.92, 9.99, 28.11], [1.92, 10.12, 26.22], [1.92, 11.92, 26.15], [3.83, 10.0, 26.06]], "largest_force_eV_per_A": 0.033}, "run_times": ["structure search with the learned potential PET-MAD and D3 (190 atoms): 322 s on 16 vCPUs (AMD EPYC).", "r²SCAN+rVV10 potentials and edges of a bulk crystal in our DFT code, 2 runs (3 to 5 atoms): 4 to 9 s each on 16 vCPUs (AMD EPYC, Intel Xeon).", "HSE06 band edges of a bulk crystal in our DFT code, 2 runs (3 to 5 atoms): 5 to 10 s each on 16 vCPUs (AMD EPYC, Intel Xeon).", "r²SCAN+rVV10 relaxation of a slab in our DFT code, 5 runs (90 to 190 atoms): 189 to 1,188 s each on 16 vCPUs (Intel Xeon).", "r²SCAN+rVV10 single point of a slab in our DFT code, 5 runs (90 to 190 atoms): 87 to 948 s each on 16 vCPUs (Intel Xeon)."]}